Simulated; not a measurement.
{"material": "Fd-3m LiZn(111) on P-3m1 La₂O₃(01-11)", "family": "metals on semiconductors and insulators", "design": {"substrate": "La2O3", "film": "LiZn", "fit": 1}, "method": "One abrupt interface between two stoichiometric slabs in vacuum, at 0 K, with the film strained to the substrate. Indices are on the axes of each space group's standard setting. Each crystal was relaxed beforehand in r²SCAN+rVV10 in VASP. The learned potential PET-MAD ranked its faces and endings, and with D3 chose the arrangement, and but for magnetic metals and some other magnets set the film's thinning and inner displacements and each slab's far face, which DFT holds as they are. r²SCAN+rVV10 in our DFT code (PAW, 480 eV, dipole correction) relaxed up to 6 Å on each side of the interface, and the same atoms of each slab alone, for up to three pairs of endings. The values are those of the pair with the highest work of separation less the cost of its two cuts, which is the potential's less what the bare slabs gain in DFT. Band edges are those of the unstrained bulk crystals in HSE06, plus any spin–orbit shift from r²SCAN in VASP, lined up by the atoms' potentials in each slab's middle, and followed to the interface along any field there.", "check_against_measurements": {"summary": "The barriers were compared with published measurements on 249 pairs, whatever face was measured and with a pair's two barriers related by its measured gap, and were 0.45 eV off for electrons and 0.53 for holes (root mean square), with the largest misses on wide gaps. Their differences between two substrates under one metal beat predicting none, though for electrons only narrowly without the gaps of over 5 eV, but those between two metals on one substrate didn't: they were 0.44 eV off against 0.38, though 70% of those measured at 0.2 eV or more had the right sign. The works were compared with those of 62 pairs, mostly from liquid drops on ceramics or glass and then raised by 28% (the median by which the solid metals' calculated surface energies exceed their liquids' measured surface tensions), and were 0.76 J/m² too high on average, most of all on nitrides, SiC and diamond, and their differences were worse than predicting none (1.04 against 0.54 J/m²). The dipole is unchecked. Where two metals' barriers were calculated to differ by 0.65 eV or more, the measured difference was typically a third of that, so a ranking of metals is the calculation's, and may not hold in real contacts. The 25 electron barriers that were calculated at 0.6 eV or less, with 1.5 eV or more for holes, were 0.5 eV too low on average. About a fifth of the library was added after this comparison: most of its magnets, ordered alloys and semimetals, every crystal of over 24 atoms, and those with Pr, Nd or a noble gas. Eleven electron barriers with those metals, seven of them Cr's, were then 0.77 eV off, or 0.43 without Cr on BN, which was 2.2 eV too low. Three more were stopped unfinished.", "properties": {"electron barrier": {"bar": "missed, with an error in a change of substrate of 0.63 eV, against a bar of 0.40 and 1.31 for predicting no change", "least_change_taken_as_resolved": "0.65 eV"}, "hole barrier": {"bar": "missed, with an error in a change of substrate of 0.80 eV, against a bar of 0.40 and 1.71 for predicting no change", "least_change_taken_as_resolved": "0.8 eV"}}, "failed": {"a barrier's change between two metals on one substrate": "an error of 0.44 eV, against a bar of 0.40 and 0.38 for predicting no change", "work of separation": "an error in a change of 1.04 J/m², against a bar of 0.45 and 0.54 for predicting no change"}}, "known_limit": "Against measurements of liquid metals on crystals with a gap, this method's works of separation did worse than predicting no change. They are those of ideal, clean faces, and can be many times the measured ones, above all on diamond, SiC and nitrides.", "warnings": ["Nothing tests how far the two crystals would react in time, or whether this interface could be grown. Other faces, endings or oxygen contents can give very different values."], "caution": "Some of these results are doubtful; see the notes after them.", "substrate": {"formula": "La2O3", "space_group": "P-3m1", "lattice_lengths_A": [3.924, 3.924, 6.077], "face": "(01-11)", "cells_in_the_ending": 1, "outer_planes_before_relaxing": "O, LaO at 0.8 Å, La at 1.2 Å, O at 1.9 Å", "on_the_relaxed_bare_face": "each element's outermost atom lies at a depth of 0.0 Å for O and 0.6 Å for La", "hse06_gap_eV": 5.27, "r2scan_rvv10_gap_without_spin_orbit_coupling_eV": 4.18, "spin_orbit_coupling_included": true, "bare_ionisation_energy_eV": 5.92, "bare_electron_affinity_eV": 0.65}, "film": {"formula": "LiZn", "space_group": "Fd-3m", "lattice_lengths_A": [6.076, 6.076, 6.076], "face": "(111)", "cells_in_the_ending": 1, "outer_planes_before_relaxing": "Li, Zn at 0.9 Å, Zn at 1.8 Å, Li at 2.6 Å", "on_the_relaxed_bare_face": "each element's outermost atom lies at a depth of 0.0 Å for Li and 1.2 Å for Zn", "note": "The lattice lengths are the unstrained crystal's, and the bare levels the strained film's.", "bare_work_function_eV": 2.97}, "fit": "7 cells of LiZn(111) on 4 of La₂O₃(01-11), with [1-21] along [1-213], in 109.3 Å² and 252 atoms; the film is strained by +1.5% and −3.8% in the plane and +0.7% along its normal", "values": {"electron_barrier_eV": 1.4, "hole_barrier_eV": 3.87, "work_of_separation_J_per_m2": 0.98, "shortest_distance_across_A": 1.81, "interface_dipole_eV": 0.92}, "standard_errors": {}, "definitions": {"electron_barrier_eV": "The substrate's conduction edge less the Fermi level.", "hole_barrier_eV": "The Fermi level less the substrate's valence edge.", "work_of_separation_J_per_m2": "The energy to part the interface into two relaxed slabs, with the film still strained.", "shortest_distance_across_A": "The shortest distance between an atom of the substrate and one of the film.", "interface_dipole_eV": "How far joining raises the film's levels against the substrate's, from where a common vacuum level puts them."}, "search": ["the learned potential PET-MAD, with D3's dispersion, relaxed 32 placings, and has a work of separation of 1.12 J/m² for this one", "La₂O₃ ends, before relaxing and in one cell of its face, in O, LaO at 0.8 Å, La at 1.2 Å, O at 1.9 Å", "LiZn ends, before relaxing and in one cell of its face, in Li, Zn at 0.9 Å, Zn at 1.8 Å, Li at 2.6 Å"], "other_endings": [], "bonding": "shortest distance across 1.81 Å (Li–O, the film's atom first); contacts within 1.17 times their covalent radii and 0.7 Å of both atoms' shortest: Li–O 6.4 per nm² at 1.81–1.98 Å, Zn–O 0.9 per nm² at 2.05 Å, Zn–La 5.5 per nm² at 3.38–3.72 Å", "structure": {"cell_A": [[-1.962, 6.963, 0.0], [-13.734, -6.963, 0.0], [0.0, 0.0, 48.0]], "symbols": "O La O La O O La O La O O La O La O O La O La O O La O La O O La O La O O La O La O O La O La O O La O La O O La O La O O La O La O O La O La O O La O La O O La O La O O La O La O O La O La O O La O La O O La O La O O La O La O O La O La O O La O La O O La O La O O La O La O O La O La O O La O La O O La O La O O La O La O O La O La O Li Zn Zn Li Li Zn Zn Li Li Zn Zn Li Li Zn Zn Li Li Zn Zn Li Li Zn Zn Li Li Zn Zn Li Li Zn Zn Li Li Zn Zn Li Li Zn Zn Li Li Zn Zn Li Li Zn Zn Li Li Zn Zn Li Li Zn Zn Li Li Zn Zn Li Li Zn Zn Li Li Zn Zn Li Li Zn Zn Li Li Zn Zn Li Li Zn Zn Li Li Zn Zn Li Li Zn Zn Li Li Zn Zn Li Li Zn Zn Li Li Zn Zn Li Li Zn Zn Li Li Zn Zn Li Li Zn Zn Li", "substrate_atoms": 140, "positions_from_the_learned_potential_A": [[-7.85, -1.0, 6.93], [-5.89, -2.13, 7.51], [-9.81, 2.83, 7.94], [-7.85, 1.05, 8.07], [-9.81, -0.06, 8.72], [-5.89, -2.62, 9.78], [-7.85, -3.78, 10.41], [-7.85, 1.31, 10.62], [-5.89, -0.53, 11.0], [-7.85, -1.65, 11.64], [-9.81, 2.65, 12.73], [-7.85, 1.53, 13.4], [-5.89, -0.33, 13.66], [-7.85, -2.18, 13.92], [-7.85, 3.65, 14.59], [-7.85, 0.99, 15.7], [-5.89, -0.13, 16.37], [-7.85, -1.99, 16.63], [-7.85, 3.12, 16.89], [-9.81, 1.99, 17.56], [-5.89, -0.66, 18.67], [-7.85, -1.79, 19.33], [-7.85, 3.32, 19.6], [-9.81, 1.46, 19.86], [-7.85, 0.34, 20.52], [-7.84, -2.31, 21.66], [-7.85, 3.52, 22.26], [-9.81, 1.65, 22.64], [-7.86, -0.2, 22.81], [-5.88, -1.32, 23.52], [-7.87, 2.97, 24.55], [-9.81, 1.88, 25.23], [-11.81, 0.27, 25.41], [-5.85, -1.9, 25.76], [-7.76, -3.05, 26.52], [-3.93, -1.0, 6.93], [-3.93, 4.84, 7.51], [-5.88, 2.83, 7.94], [-3.93, 1.05, 8.07], [-5.89, -0.06, 8.72], [-3.92, 4.35, 9.78], [-5.89, 3.18, 10.41], [-3.93, 1.31, 10.62], [-1.96, -0.53, 11.0], [-3.92, -1.65, 11.64], [-5.89, 2.65, 12.73], [-3.92, 1.53, 13.4], [-1.96, -0.33, 13.66], [-5.89, 4.78, 13.92], [-3.92, 3.65, 14.59], [-3.92, 0.99, 15.7], [-1.96, -0.13, 16.37], [-3.92, -1.99, 16.63], [-3.92, 3.12, 16.89], [-5.89, 1.99, 17.56], [-1.96, -0.66, 18.67], [-3.92, -1.79, 19.33], [-3.92, 3.32, 19.6], [-5.89, 1.46, 19.86], [-3.92, 0.34, 20.52], [-5.88, 4.66, 21.66], [-3.92, 3.52, 22.26], [-5.9, 1.65, 22.62], [-3.91, -0.2, 22.81], [-3.91, 5.63, 23.53], [-3.96, 2.94, 24.54], [-5.89, 1.8, 25.11], [-7.88, 0.03, 25.46], [-4.05, 5.04, 25.76], [-5.94, 3.79, 26.35], [-1.96, 5.97, 6.93], [-13.74, -2.13, 7.51], [-1.96, 2.83, 7.94], [-13.74, -5.92, 8.07], [-1.96, -0.06, 8.72], [-13.73, -2.62, 9.78], [-1.96, 3.18, 10.41], [-13.74, -5.66, 10.62], [-13.73, -0.53, 11.0], [-1.96, 5.31, 11.64], [-1.96, 2.65, 12.73], [-13.73, -5.44, 13.4], [-13.73, -0.33, 13.66], [-1.96, 4.78, 13.92], [-13.73, -3.31, 14.59], [-13.73, -5.97, 15.7], [-13.73, -0.13, 16.37], [-1.96, 4.98, 16.63], [-13.73, -3.84, 16.89], [-1.96, 1.99, 17.56], [-13.73, -0.66, 18.67], [-1.96, 5.17, 19.33], [-13.73, -3.65, 19.6], [-1.96, 1.46, 19.86], [-13.73, -6.63, 20.52], [-1.98, 4.66, 21.65], [-13.73, -3.42, 22.23], [-1.97, 1.65, 22.63], [-1.97, 6.79, 22.81], [-13.74, -1.3, 23.42], [-13.78, -3.91, 24.53], [-1.95, 1.91, 25.18], [-3.91, -0.0, 25.55], [-13.84, -1.79, 25.68], [-2.05, 4.0, 26.23], [-11.77, -1.0, 6.93], [-9.82, -2.13, 7.51], [-11.77, -4.13, 7.94], [-11.77, 1.05, 8.07], [-13.73, -0.06, 8.72], [-9.81, -2.62, 9.78], [-11.77, -3.78, 10.41], [-11.77, 1.31, 10.62], [-9.81, -0.53, 11.0], [-11.77, -1.65, 11.64], [-11.77, -4.31, 12.73], [-11.77, 1.53, 13.4], [-9.81, -0.33, 13.66], [-11.77, -2.18, 13.92], [-9.81, -3.31, 14.59], [-11.77, 0.99, 15.7], [-9.81, -0.13, 16.37], [-11.77, -1.99, 16.63], [-9.81, -3.84, 16.89], [-11.77, -4.97, 17.56], [-9.81, -0.66, 18.67], [-11.77, -1.79, 19.33], [-9.81, -3.65, 19.6], [-11.77, -5.5, 19.86], [-11.77, 0.34, 20.52], [-11.76, -2.3, 21.65], [-9.81, -3.43, 22.27], [-11.77, -5.24, 22.66], [-11.76, -0.17, 22.82], [-9.81, -1.32, 23.51], [-9.73, -3.9, 24.6], [-11.78, -4.93, 25.17], [-13.58, -6.73, 25.51], [-9.73, -1.86, 25.77], [-11.8, -2.78, 26.24], [-6.3, 2.68, 41.07], [-3.91, 2.04, 39.87], [-5.73, 0.4, 39.38], [-6.4, 2.73, 38.37], [-4.01, 2.08, 37.37], [-5.81, 0.43, 36.64], [-6.51, 2.77, 35.74], [-4.08, 2.11, 34.86], [-5.85, 0.45, 33.98], [-6.5, 2.77, 33.1], [-4.09, 2.11, 32.22], [-5.94, 0.49, 31.44], [-6.54, 2.89, 30.52], [-4.16, 2.23, 29.55], [-5.99, 0.62, 28.92], [-3.86, 0.23, 27.45], [-2.1, 3.67, 41.07], [-13.44, -3.93, 39.87], [-1.52, 1.39, 39.38], [-2.2, 3.72, 38.37], [-13.54, -3.89, 37.37], [-1.61, 1.43, 36.64], [-2.3, 3.76, 35.74], [-13.61, -3.86, 34.86], [-1.64, 1.44, 33.98], [-2.3, 3.76, 33.1], [-13.63, -3.88, 32.23], [-1.69, 1.46, 31.43], [-2.36, 3.79, 30.54], [-13.72, -3.93, 29.53], [-1.85, 1.38, 28.9], [-13.56, -6.5, 27.41], [-3.22, -0.3, 41.07], [-2.79, 6.02, 39.87], [-4.61, 4.38, 39.38], [-3.32, -0.26, 38.37], [-2.88, 6.05, 37.37], [-4.69, 4.41, 36.64], [-3.42, -0.21, 35.74], [-2.96, 6.09, 34.86], [-4.73, 4.43, 33.98], [-3.42, -0.21, 33.1], [-2.98, 6.11, 32.2], [-4.77, 4.46, 31.53], [-3.55, -0.14, 30.41], [-2.97, 6.1, 29.52], [-4.87, 4.64, 29.1], [-2.22, 3.76, 28.0], [-11.63, -2.29, 41.07], [-9.24, -2.94, 39.87], [-11.05, -4.58, 39.38], [-11.73, -2.25, 38.37], [-9.33, -2.9, 37.37], [-11.14, -4.54, 36.64], [-11.83, -2.2, 35.74], [-9.4, -2.87, 34.86], [-11.17, -4.53, 33.98], [-11.83, -2.2, 33.1], [-9.43, -2.85, 32.23], [-11.21, -4.54, 31.45], [-11.97, -2.31, 30.57], [-9.68, -2.83, 29.64], [-11.31, -4.78, 28.93], [-11.87, 0.39, 27.23], [-12.75, -6.27, 41.07], [-12.32, 0.05, 39.87], [-14.14, -1.59, 39.38], [-12.85, -6.23, 38.37], [-12.42, 0.09, 37.37], [-14.22, -1.56, 36.64], [-12.95, -6.18, 35.74], [-12.49, 0.12, 34.86], [-14.26, -1.54, 33.98], [-12.95, -6.18, 33.1], [-12.53, 0.12, 32.25], [-14.32, -1.54, 31.52], [-13.02, -6.21, 30.43], [-12.44, -0.03, 29.69], [-14.29, -1.5, 29.04], [-11.9, -2.5, 28.02], [-7.42, -1.3, 41.07], [-5.03, -1.94, 39.87], [-8.81, 3.38, 39.38], [-7.52, -1.25, 38.37], [-5.13, -1.9, 37.37], [-8.9, 3.42, 36.64], [-7.63, -1.21, 35.74], [-5.2, -1.87, 34.86], [-6.97, -3.53, 33.98], [-7.63, -1.21, 33.1], [-5.25, -1.85, 32.18], [-7.09, -3.41, 31.17], [-7.78, -1.05, 30.28], [-5.39, -1.75, 29.46], [-7.44, -3.31, 28.49], [-6.42, 3.05, 27.95], [-10.5, 1.68, 41.07], [-8.11, 1.04, 39.87], [-9.93, -0.6, 39.38], [-10.61, 1.73, 38.37], [-8.21, 1.08, 37.37], [-10.02, -0.56, 36.64], [-10.71, 1.78, 35.74], [-8.28, 1.11, 34.86], [-10.05, -0.55, 33.98], [-10.71, 1.77, 33.1], [-8.34, 1.19, 32.15], [-10.15, -0.51, 31.44], [-10.8, 1.82, 30.3], [-8.38, 1.41, 29.47], [-10.03, -0.45, 28.9], [-7.88, 0.14, 27.29]], "relaxed_positions_A": [[-7.85, -1.0, 6.93], [-5.89, -2.13, 7.51], [-9.81, 2.83, 7.94], [-7.85, 1.05, 8.07], [-9.81, -0.06, 8.72], [-5.89, -2.62, 9.78], [-7.85, -3.78, 10.41], [-7.85, 1.31, 10.62], [-5.89, -0.53, 11.0], [-7.85, -1.65, 11.64], [-9.81, 2.65, 12.73], [-7.85, 1.53, 13.4], [-5.89, -0.33, 13.66], [-7.85, -2.18, 13.92], [-7.85, 3.65, 14.59], [-7.85, 0.99, 15.7], [-5.89, -0.13, 16.37], [-7.85, -1.99, 16.63], [-7.85, 3.12, 16.89], [-9.81, 1.99, 17.56], [-5.89, -0.66, 18.67], [-7.85, -1.79, 19.33], [-7.85, 3.32, 19.6], [-9.81, 1.46, 19.86], [-7.85, 0.34, 20.52], [-7.84, -2.33, 21.63], [-7.85, 3.49, 22.3], [-9.81, 1.64, 22.61], [-7.86, -0.21, 22.84], [-5.87, -1.34, 23.53], [-7.87, 2.91, 24.56], [-9.81, 1.84, 25.31], [-11.84, 0.23, 25.4], [-5.85, -1.92, 25.81], [-7.76, -3.09, 26.55], [-3.93, -1.0, 6.93], [-3.93, 4.84, 7.51], [-5.88, 2.83, 7.94], [-3.93, 1.05, 8.07], [-5.89, -0.06, 8.72], [-3.92, 4.35, 9.78], [-5.89, 3.18, 10.41], [-3.93, 1.31, 10.62], [-1.96, -0.53, 11.0], [-3.92, -1.65, 11.64], [-5.89, 2.65, 12.73], [-3.92, 1.53, 13.4], [-1.96, -0.33, 13.66], [-5.89, 4.78, 13.92], [-3.92, 3.65, 14.59], [-3.92, 0.99, 15.7], [-1.96, -0.13, 16.37], [-3.92, -1.99, 16.63], [-3.92, 3.12, 16.89], [-5.89, 1.99, 17.56], [-1.96, -0.66, 18.67], [-3.92, -1.79, 19.33], [-3.92, 3.32, 19.6], [-5.89, 1.46, 19.86], [-3.92, 0.34, 20.52], [-5.88, 4.63, 21.63], [-3.92, 3.49, 22.29], [-5.9, 1.63, 22.6], [-3.91, -0.22, 22.84], [-3.91, 5.61, 23.53], [-3.96, 2.88, 24.55], [-5.89, 1.77, 25.19], [-7.88, -0.01, 25.45], [-4.04, 5.02, 25.8], [-5.94, 3.78, 26.36], [-1.96, 5.97, 6.93], [-13.74, -2.13, 7.51], [-1.96, 2.83, 7.94], [-13.74, -5.92, 8.07], [-1.96, -0.06, 8.72], [-13.73, -2.62, 9.78], [-1.96, 3.18, 10.41], [-13.74, -5.66, 10.62], [-13.73, -0.53, 11.0], [-1.96, 5.31, 11.64], [-1.96, 2.65, 12.73], [-13.73, -5.44, 13.4], [-13.73, -0.33, 13.66], [-1.96, 4.78, 13.92], [-13.73, -3.31, 14.59], [-13.73, -5.97, 15.7], [-13.73, -0.13, 16.37], [-1.96, 4.98, 16.63], [-13.73, -3.84, 16.89], [-1.96, 1.99, 17.56], [-13.73, -0.66, 18.67], [-1.96, 5.17, 19.33], [-13.73, -3.65, 19.6], [-1.96, 1.46, 19.86], [-13.73, -6.63, 20.52], [-1.98, 4.63, 21.62], [-13.73, -3.44, 22.26], [-1.97, 1.63, 22.59], [-1.97, 6.78, 22.84], [-13.75, -1.32, 23.42], [-13.78, -3.96, 24.53], [-1.95, 1.88, 25.26], [-3.89, -0.04, 25.52], [-13.84, -1.82, 25.7], [-2.05, 3.97, 26.23], [-11.77, -1.0, 6.93], [-9.82, -2.13, 7.51], [-11.77, -4.13, 7.94], [-11.77, 1.05, 8.07], [-13.73, -0.06, 8.72], [-9.81, -2.62, 9.78], [-11.77, -3.78, 10.41], [-11.77, 1.31, 10.62], [-9.81, -0.53, 11.0], [-11.77, -1.65, 11.64], [-11.77, -4.31, 12.73], [-11.77, 1.53, 13.4], [-9.81, -0.33, 13.66], [-11.77, -2.18, 13.92], [-9.81, -3.31, 14.59], [-11.77, 0.99, 15.7], [-9.81, -0.13, 16.37], [-11.77, -1.99, 16.63], [-9.81, -3.84, 16.89], [-11.77, -4.97, 17.56], [-9.81, -0.66, 18.67], [-11.77, -1.79, 19.33], [-9.81, -3.65, 19.6], [-11.77, -5.5, 19.86], [-11.77, 0.34, 20.52], [-11.76, -2.33, 21.62], [-9.81, -3.45, 22.3], [-11.76, -5.26, 22.63], [-11.76, -0.19, 22.85], [-9.81, -1.34, 23.51], [-9.72, -3.94, 24.6], [-11.78, -4.96, 25.23], [-13.59, -6.77, 25.49], [-9.72, -1.9, 25.81], [-11.8, -2.81, 26.23], [-6.3, 2.65, 41.17], [-3.91, 2.01, 39.97], [-5.72, 0.37, 39.48], [-6.4, 2.7, 38.47], [-4.0, 2.05, 37.47], [-5.81, 0.4, 36.74], [-6.5, 2.74, 35.84], [-4.08, 2.08, 34.96], [-5.85, 0.42, 34.08], [-6.5, 2.74, 33.19], [-4.1, 2.09, 32.29], [-5.94, 0.46, 31.47], [-6.53, 2.86, 30.58], [-4.16, 2.19, 29.54], [-5.98, 0.59, 28.86], [-3.85, 0.2, 27.47], [-2.09, 3.65, 41.17], [-13.44, -3.96, 39.97], [-1.52, 1.36, 39.48], [-2.2, 3.69, 38.47], [-13.53, -3.92, 37.47], [-1.61, 1.4, 36.74], [-2.3, 3.74, 35.84], [-13.61, -3.89, 34.96], [-1.64, 1.41, 34.08], [-2.3, 3.73, 33.19], [-13.63, -3.92, 32.29], [-1.69, 1.42, 31.46], [-2.36, 3.75, 30.59], [-13.72, -3.98, 29.49], [-1.85, 1.36, 28.86], [-13.54, -6.52, 27.45], [-3.22, -0.33, 41.17], [-2.79, 5.99, 39.97], [-4.6, 4.35, 39.48], [-3.32, -0.29, 38.47], [-2.88, 6.03, 37.47], [-4.69, 4.38, 36.74], [-3.42, -0.24, 35.84], [-2.95, 6.06, 34.96], [-4.73, 4.4, 34.08], [-3.42, -0.24, 33.19], [-2.98, 6.08, 32.3], [-4.77, 4.45, 31.59], [-3.56, -0.15, 30.48], [-2.97, 6.08, 29.54], [-4.87, 4.63, 29.11], [-2.22, 3.75, 28.02], [-11.62, -2.32, 41.17], [-9.23, -2.96, 39.97], [-11.05, -4.61, 39.48], [-11.72, -2.28, 38.47], [-9.33, -2.93, 37.47], [-11.14, -4.57, 36.74], [-11.83, -2.23, 35.84], [-9.4, -2.89, 34.96], [-11.17, -4.55, 34.08], [-11.83, -2.23, 33.19], [-9.44, -2.86, 32.31], [-11.2, -4.57, 31.5], [-11.98, -2.34, 30.63], [-9.66, -2.82, 29.64], [-11.3, -4.79, 28.92], [-11.88, 0.36, 27.25], [-12.74, -6.3, 41.17], [-12.32, 0.02, 39.97], [-14.13, -1.62, 39.48], [-12.85, -6.26, 38.47], [-12.41, 0.06, 37.47], [-14.22, -1.59, 36.74], [-12.95, -6.21, 35.84], [-12.48, 0.09, 34.96], [-14.26, -1.57, 34.08], [-12.95, -6.21, 33.19], [-12.52, 0.09, 32.34], [-14.32, -1.57, 31.58], [-13.02, -6.23, 30.51], [-12.46, -0.04, 29.72], [-14.28, -1.51, 29.04], [-11.9, -2.51, 28.04], [-7.42, -1.33, 41.17], [-5.03, -1.97, 39.97], [-8.81, 3.35, 39.48], [-7.52, -1.28, 38.47], [-5.13, -1.93, 37.47], [-8.9, 3.39, 36.74], [-7.62, -1.24, 35.84], [-5.2, -1.9, 34.96], [-6.97, -3.56, 34.08], [-7.62, -1.24, 33.19], [-5.25, -1.87, 32.27], [-7.1, -3.42, 31.23], [-7.79, -1.05, 30.32], [-5.39, -1.77, 29.48], [-7.4, -3.3, 28.56], [-6.45, 3.03, 27.99], [-10.5, 1.66, 41.17], [-8.11, 1.01, 39.97], [-9.93, -0.63, 39.48], [-10.6, 1.7, 38.47], [-8.21, 1.05, 37.47], [-10.02, -0.59, 36.74], [-10.71, 1.75, 35.84], [-8.28, 1.08, 34.96], [-10.05, -0.58, 34.08], [-10.71, 1.75, 33.19], [-8.35, 1.18, 32.25], [-10.15, -0.52, 31.48], [-10.8, 1.81, 30.33], [-8.38, 1.36, 29.5], [-10.05, -0.44, 28.87], [-7.89, 0.08, 27.32]], "largest_force_eV_per_A": 0.077}, "notes_on_the_results": {"warnings": ["The joined cell has rearranged, moving an atom of Li in LiZn by 1.9 Å, and another search could end elsewhere."]}, "run_times": ["structure search with the learned potential PET-MAD and D3 (252 atoms): 307 s on 16 vCPUs (Intel Xeon).", "r²SCAN+rVV10 potentials and edges of a bulk crystal in our DFT code (5 atoms): 6 s on 16 vCPUs (AMD EPYC).", "HSE06 band edges of a bulk crystal in our DFT code (5 atoms): 7 s on 16 vCPUs (AMD EPYC).", "r²SCAN+rVV10 relaxation of a slab in our DFT code, 3 runs (112 to 252 atoms): 60 to 1,690 s each on 16 vCPUs (AMD EPYC).", "r²SCAN+rVV10 single point of a slab in our DFT code (252 atoms): 362 s on 60 vCPUs (Intel Xeon).", "r²SCAN+rVV10 single point of a slab in our DFT code, 2 runs (112 to 140 atoms): 121 to 261 s each on 16 vCPUs (AMD EPYC, Intel Xeon)."]}